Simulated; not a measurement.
{"film": "amorphous In–Ga–Zn oxide (In:Ga:Zn = 1:1:4)", "defect": "an added H₂ molecule", "series": "H₂ molecules in amorphous In–Ga–Zn oxide (In:Ga:Zn = 1:1:4), from site to site", "method": "Plane-wave PAW DFT in our DFT code, at the one k-point (¼, ¼, ¼) and at the film's own fixed lattice. r²SCAN found the structures, with the middle of a smooth cutoff at 330 eV in the searches and then at 540 eV. HSE06, DD-PBE0 and HISS are single points at those structures, at 510 eV. DD-PBE0 has 1/ε∞ = 0.272 of exact exchange, by the film's calculated ε∞, and HISS is a double range-separated hybrid. An even number of electrons was relaxed without spin, and then tested for a lower magnetic state in r²SCAN, but in the hybrids only at saddles with a narrow gap. \"HSE06, relaxed\" is no single point, but has each structure converged again in HSE06. At each charge DFT relaxed starting structures about the site, and for a full shell that stayed there a learned potential proposed more. The lowest form at the site was taken, which needn't be the lowest in the cell. Where hops were searched, it then settled, step by step, into any lower minimum that it reaches with its electrons kept, either over less than 0.2 eV or, if that minimum is no hop away, by a way no higher than its lowest hop. Values are for the settled form unless they say otherwise. Only intact H₂ was searched, and a split pair may lie lower. Its turning is treated as a harmonic vibration, which is crude in a wide void. A hop moves an O or H by over 1.5 Å to another site, or changes what an H is bonded to. It keeps any trapped electrons at every minimum and saddle on its way, and in r²SCAN has a barrier back of at least 0.15 eV. Its barrier is r²SCAN's highest saddle over the start, with no zero-point energy or correction for images. Where it has several, those within 0.1 eV of that one were tested too, and some lower ones, as where its prefactor is large. Its rate adds the waiting time over any of them that lengthens the wait by a quarter or more in some method. An untested one may still be the slowest. A rate is along that one way, and counts no time in any minimum but the start. A hop's end may fall further. A single hop may be undone, so these aren't the activation energies of diffusion. Climbing-image nudged elastic bands (NEBs) ran towards the likeliest neighbouring minima. A saddle was sought at each hump, and any that converged was relaxed down both sides, until saddles, or NEBs with no hump, joined the two ends, or a few rounds had run. The lowest hops found are given, with each sort of end in turn. Rates are from harmonic transition-state theory with quantum modes and no thermal expansion, times Skodje and Truhlar's tunnelling factor for a parabolic barrier. A prefactor is one saddle's rate divided by exp(−barrier/kT), so it includes the zero-point energy, which the barrier leaves out. Every method's rate has r²SCAN's prefactor, in which any other mode within 15 cm⁻¹ of zero counts as 15. The modes are the whole cell's, at the lower cutoff. Structures and charges are r²SCAN's. In, Ga and Zn count as bonded to O within 2.65, 2.35 and 2.5 Å, and to H within 2.45, 2.2 and 2.25. A bond to O is broken or made if it passes that by 0.15 Å on both sides. Coordinates are in Å from the O, the vacant site, the H or the middle of two H.", "film's_making": "The film is modelled by 6 cubic, periodic and stoichiometric cells of 156 atoms, with no surface and no hydrogen of their own. A learned potential cooled each from a melt, at 10 K/ps from 1,900 to 700 K, at no pressure. 2 more of this film's cells were dropped for beginning to crystallise. r²SCAN relaxed the cells to zero pressure, though a cube keeps a shear stress of about 1 GPa, and aged them: it put a vacancy (neutral, and +2) or a proton at each O, or a hydride beside each metal atom, relaxed, undid that and relaxed again, and kept any form that was over 0.04 eV lower with no O–O or metal–metal bond. A wider search can still find lower ones. A sputtered or ALD film isn't made so, and its structure may differ.", "known_errors": "At 34 sites r²SCAN's search was repeated with twice the effort and another seed. Of their 50 lowest barriers, 37 stayed within 0.05 eV. The rest moved by a median of 24%, and three several-fold, mostly as the defect began in another form. At the full cutoff and with opposite finite differences, 12 hops' r²SCAN prefactors moved by 0.08 of a decade (root mean square; 20%), but the harmonic approximation itself wasn't tested. Converged again in cells eight times as large, in r²SCAN at the lower cutoff, 61 barriers moved by 0.10 eV (root mean square; 12% of their mean), and most where the defect rearranges the film widely. Nine more had saddles whose filled level lay over r²SCAN's conduction edge or within 0.3 eV of it, and at least four of those ionised. Even with their electrons kept at the defect, the nine fell by 25% on average (17% in HSE06 at those structures), and two by over 75%. At the same structures, 31 r²SCAN barriers differed in VASP by 0.05 eV (root mean square; 6%). Against the RPA at the same structures, 36 barriers of defects with H were on average 12% lower in r²SCAN, and 7 to 8% in HSE06 and DD-PBE0, while HISS's scattered by 12%. For 24 of bare vacancies, the root mean square difference was 5% in HSE06 and DD-PBE0, 10% in r²SCAN and 14% in HISS.", "lab_check": "We found no measured barrier or rate that is known to be this defect's, so these values are unchecked. Models of films' anneals and transistors' drift that were built on like calculations have missed their tests against measurements.", "cell": {"atoms": "In12 Ga12 Zn48 O84", "side_Å": 12.43, "film's_density_g/cm³": 5.7}, "site": "cell 2, site 75, an O that was chosen beside its cell's widest void", "charges": [{"charge": "0", "start": {"hydrogen_is": "H₂", "hydrogen": [{"nearest_O_Å": 2.238, "other_H_Å": 0.751, "Bader_charge_e": 0.0}, {"nearest_O_Å": 2.265, "other_H_Å": 0.751, "Bader_charge_e": -0.02}]}, "search": "66 relaxations at neighbouring places, 46 NEBs and 54 saddles", "hops": [{"hop": "from H₂ to one H on metal and a hydroxyl", "saddles_on_the_way": 1, "H_moves_Å": [1.25, 1.29], "film's_change": {"furthest_move": "Zn by 0.95 Å", "move_over_0.5_Å": "2 Zn", "bonds_broken": "1 Zn–O", "bonds_made": "2 Zn–O"}, "saddle": {"its_unstable_mode_moves_most": "H", "hydrogen": [{"nearest_O_Å": 1.352, "next_O_Å": 2.73, "between_those_O_Å": 3.26, "nearest_O's_metals": "Ga at 1.86 Å (4 O), Zn at 2.04 Å (4 O), Zn at 2.13 Å (4 O)", "other_H_Å": 0.899, "Bader_charge_e": 0.34}, {"nearest_O_Å": 2.246, "its_metals": "Zn at 1.84 Å (3 O), Zn at 2.25 Å (4 O)", "other_H_Å": 0.899, "Bader_charge_e": -0.37}], "atoms_within_3.5_Å_of_the_moving_H_xyz": "H 0.00 0.00 0.00; H -0.14 0.57 -0.68; O 0.36 -0.89 0.95; Zn 2.12 0.14 1.00; Ga -0.03 -2.41 -0.04; Zn -0.53 0.42 -2.48; Zn -2.27 1.25 -0.50; O -2.61 -0.70 -0.36; O -1.55 2.11 1.11; O -0.93 -2.36 -1.64; O 1.84 2.10 1.44; Zn 0.23 3.05 0.88; O 1.39 0.52 -2.85; Ga -2.57 -1.42 1.32; Zn 0.60 -0.79 3.06; O 3.15 -0.58 -0.38; Zn 2.46 -0.91 -2.06; O -1.53 2.02 -2.22; Ga -1.58 1.30 2.77", "imaginary_wavenumber_cm⁻¹": 472}, "end": {"hydrogen_is": "one H on metal and a hydroxyl", "hydrogen": [{"nearest_O_Å": 0.992, "next_O_Å": 2.67, "between_those_O_Å": 3.16, "nearest_O's_metals": "Ga at 1.87 Å (4 O), Zn at 2.01 Å (4 O)", "other_H_Å": 1.361, "Bader_charge_e": 0.56}, {"nearest_O_Å": 2.34, "its_metals": "Zn at 1.66 Å (3 O), Zn at 1.83 Å (4 O)", "other_H_Å": 1.361, "Bader_charge_e": -0.46}]}, "end_over_the_start_eV": {"r²SCAN": -0.16, "HSE06": -0.21, "DD-PBE0": -0.21, "HISS": -0.17, "HSE06, relaxed": -0.22}, "barrier_eV": {"r²SCAN": 0.27, "HSE06": 0.29, "DD-PBE0": 0.3, "HISS": 0.39, "HSE06, relaxed": 0.29}, "barrier's_range_across_methods": {"eV": 0.12, "percent_of_their_mean": 39}, "zero-point_change_eV": -0.04, "rates": {"100 °C": {"prefactor_THz": 24.0, "log10_of_the_rate_per_second": {"r²SCAN": 9.7, "HSE06": 9.5, "DD-PBE0": 9.3, "HISS": 8.1, "HSE06, relaxed": 9.5}, "range_in_decades": 1.6, "H's_rate_over_D's": 2.0}, "250 °C": {"prefactor_THz": 14.0, "log10_of_the_rate_per_second": {"r²SCAN": 10.5, "HSE06": 10.4, "DD-PBE0": 10.2, "HISS": 9.4, "HSE06, relaxed": 10.4}, "range_in_decades": 1.2, "H's_rate_over_D's": 1.9}, "400 °C": {"prefactor_THz": 9.4, "log10_of_the_rate_per_second": {"r²SCAN": 11.0, "HSE06": 10.8, "DD-PBE0": 10.7, "HISS": 10.0, "HSE06, relaxed": 10.8}, "range_in_decades": 0.9, "H's_rate_over_D's": 1.8}}}, {"hop": "from H₂ to one H on metal and a hydroxyl", "saddles_on_the_way": 2, "H_moves_Å": [1.4, 0.86], "film's_change": {"furthest_move": "Zn by 1.71 Å", "move_over_0.5_Å": "2 Zn and 2 O", "bonds_broken": "2 Zn–O", "bonds_made": "3 Zn–O"}, "saddle": {"its_unstable_mode_moves_most": "H", "hydrogen": [{"nearest_O_Å": 2.221, "its_metals": "Zn at 2.00 Å (4 O), Zn at 2.19 Å (4 O)", "other_H_Å": 0.98, "Bader_charge_e": -0.42}, {"nearest_O_Å": 1.243, "next_O_Å": 2.67, "between_those_O_Å": 2.96, "nearest_O's_metals": "Zn at 1.97 Å (4 O), Zn at 1.99 Å (4 O), Zn at 2.06 Å (4 O), Zn at 2.32 Å (5 O)", "other_H_Å": 0.98, "Bader_charge_e": 0.38}], "atoms_within_3.5_Å_of_the_moving_H_xyz": "H 0.00 0.00 0.00; H -0.23 0.48 0.82; O 0.20 -0.59 -1.07; Zn -1.76 -1.22 -0.92; Zn 1.36 0.86 -1.78; Zn 0.83 -0.82 2.25; Zn -1.27 2.11 -0.81; Zn 1.38 -2.12 -0.66; O -2.50 0.56 -0.73; O 2.01 -1.69 1.03; Zn -0.83 1.85 2.15; O -0.20 1.73 -2.52; O -0.77 -1.99 2.35; Zn -0.79 -0.13 -3.12; O 0.78 1.07 2.96; O -0.40 3.17 0.68", "imaginary_wavenumber_cm⁻¹": 694}, "end": {"hydrogen_is": "one H on metal and a hydroxyl", "hydrogen": [{"nearest_O_Å": 2.394, "its_metals": "Zn at 1.74 Å (4 O), Zn at 1.78 Å (4 O)", "other_H_Å": 1.455, "Bader_charge_e": -0.46}, {"nearest_O_Å": 0.993, "next_O_Å": 2.82, "between_those_O_Å": 3.06, "nearest_O's_metals": "Zn at 2.01 Å (4 O), Zn at 2.08 Å (4 O), Zn at 2.11 Å (4 O)", "other_H_Å": 1.455, "Bader_charge_e": 0.55}]}, "end_over_the_start_eV": {"r²SCAN": 0.34, "HSE06": 0.35, "DD-PBE0": 0.38, "HISS": 0.58, "HSE06, relaxed": 0.34}, "barrier_eV": {"r²SCAN": 0.55, "HSE06": 0.58, "DD-PBE0": 0.61, "HISS": 0.81, "HSE06, relaxed": 0.58}, "barrier's_range_across_methods": {"eV": 0.26, "percent_of_their_mean": 41}, "zero-point_change_eV": -0.11, "rates": {"100 °C": {"prefactor_THz": 440.0, "log10_of_the_rate_per_second": {"r²SCAN": 7.2, "HSE06": 6.8, "DD-PBE0": 6.4, "HISS": 3.8, "HSE06, relaxed": 6.9}, "range_in_decades": 3.5, "H's_rate_over_D's": 2.4}, "250 °C": {"prefactor_THz": 180.0, "log10_of_the_rate_per_second": {"r²SCAN": 9.0, "HSE06": 8.6, "DD-PBE0": 8.3, "HISS": 6.5, "HSE06, relaxed": 8.7}, "range_in_decades": 2.5, "H's_rate_over_D's": 2.2}, "400 °C": {"prefactor_THz": 110.0, "log10_of_the_rate_per_second": {"r²SCAN": 9.9, "HSE06": 9.7, "DD-PBE0": 9.4, "HISS": 8.0, "HSE06, relaxed": 9.7}, "range_in_decades": 1.9, "H's_rate_over_D's": 2.0}}}, {"hop": "H₂ moves to another place", "saddles_on_the_way": 1, "H_moves_Å": [4.52, 4.36], "film's_change": {"furthest_move": "Zn by 1.21 Å", "move_over_0.5_Å": "3 Zn and 6 O", "bonds_broken": "1 In–O and 3 Zn–O", "bonds_made": "2 In–O and 4 Zn–O"}, "saddle": {"its_unstable_mode_moves_most": "H", "hydrogen": [{"nearest_O_Å": 2.036, "its_metals": "Zn at 2.14 Å (4 O), Ga at 2.17 Å (4 O), Zn at 2.23 Å (4 O)", "other_H_Å": 0.754, "Bader_charge_e": 0.03}, {"nearest_O_Å": 2.108, "its_metals": "Zn at 2.01 Å (4 O), Zn at 2.03 Å (4 O), Ga at 2.12 Å (4 O)", "other_H_Å": 0.754, "Bader_charge_e": -0.05}], "atoms_within_3.5_Å_of_the_moving_H_xyz": "H 0.00 0.00 0.00; H -0.03 -0.51 -0.56; O -0.55 -0.26 1.94; Zn -1.40 0.67 -1.47; Ga -0.99 -1.70 0.91; Zn 1.77 -0.09 -1.35; Zn 1.15 0.78 1.82; O 2.28 0.16 0.44; O 0.53 1.28 -1.90; O -1.88 -1.49 -0.73; O 0.29 -2.88 0.34; O 0.84 -1.54 -2.39; O -2.13 2.35 -1.04", "imaginary_wavenumber_cm⁻¹": 109}, "end": {"hydrogen_is": "H₂", "hydrogen": [{"nearest_O_Å": 2.521, "other_H_Å": 0.757, "Bader_charge_e": -0.1}, {"nearest_O_Å": 2.116, "other_H_Å": 0.757, "Bader_charge_e": 0.08}]}, "end_over_the_start_eV": {"r²SCAN": -0.15, "HSE06": -0.19, "DD-PBE0": -0.2, "HISS": -0.27, "HSE06, relaxed": -0.19}, "barrier_eV": {"r²SCAN": 1.08, "HSE06": 1.06, "DD-PBE0": 1.07, "HISS": 1.12, "HSE06, relaxed": 1.05}, "barrier's_range_across_methods": {"eV": 0.07, "percent_of_their_mean": 7}, "zero-point_change_eV": 0.06, "rates": {"100 °C": {"prefactor_THz": 0.34, "log10_of_the_rate_per_second": {"r²SCAN": -3.0, "HSE06": -2.8, "DD-PBE0": -2.9, "HISS": -3.7, "HSE06, relaxed": -2.7}, "range_in_decades": 0.9, "H's_rate_over_D's": 0.8}, "250 °C": {"prefactor_THz": 0.46, "log10_of_the_rate_per_second": {"r²SCAN": 1.3, "HSE06": 1.5, "DD-PBE0": 1.4, "HISS": 0.8, "HSE06, relaxed": 1.5}, "range_in_decades": 0.7, "H's_rate_over_D's": 1.0}, "400 °C": {"prefactor_THz": 0.53, "log10_of_the_rate_per_second": {"r²SCAN": 3.7, "HSE06": 3.8, "DD-PBE0": 3.7, "HISS": 3.3, "HSE06, relaxed": 3.8}, "range_in_decades": 0.5, "H's_rate_over_D's": 1.0}}}]}], "note_on_the_runs": "A run of rough relaxations has up to four, with the time of all and the steps of the longest.", "run_times": ["rough r²SCAN relaxations of a search, in our DFT code, 18 runs (158 atoms): 109 to 452 s each on 8 vCPUs (AMD EPYC, Intel Xeon).", "rough r²SCAN bands, with their saddles and descents, in our DFT code, 46 runs (158 atoms): 102 to 2,408 s each on 8 vCPUs (AMD EPYC, Intel Xeon).", "r²SCAN saddle search and single point, in our DFT code, 3 runs (158 atoms): 267 to 288 s each on 8 vCPUs (AMD EPYC).", "single points in HSE06, DD-PBE0, HISS, with the search for lower states, in our DFT code, 6 runs (158 atoms): 34 to 80 s each on one H200.", "HSE06 saddle search and single point, in our DFT code, 3 runs (158 atoms): 25 to 31 s each on one H200.", "r²SCAN relaxation and single point, in our DFT code, 3 runs (158 atoms): 207 to 270 s each on 8 vCPUs (AMD EPYC).", "HSE06 relaxation and single point, in our DFT code, 3 runs (158 atoms): 20 to 36 s each on one H200.", "the whole cell's rough r²SCAN force constants, by finite differences, in our DFT code, 4 runs (158 atoms): 156 to 180 s each on one H200."]}